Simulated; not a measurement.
{"formula": "Li7FeN4", "space_group": "P2_1/m", "property": "Bader charges", "method": {"name": "r²SCAN, with Bader's analysis of the density", "program": "our DFT code", "known_error": "In our tests on over 100 crystals, our DFT code's and VASP's mean charges of an element differed by 0.01 e in the median, and by about 0.3 e at most, in perchlorates, where our DFT code's match a calculation with all the electrons."}, "notes": ["Sites are numbered by element in the order of the structure's list, and are given only where an element's atoms differ by 0.05 e or more.", "A Bader charge is not an oxidation state: in a salt it's usually smaller, and in an alloy it also counts how the atoms share the space.", "Our own script averages the atoms' charges, and gives any maximum of the density on a bond between two like atoms of a non-metal or metalloid to those atoms.", "Electrons between the atoms, as in an electride, count as an atom's unless the density has a maximum there.", "The remaining notes are on the crystal's structure and ground state.", "r²SCAN can give a metal moments that are too large, or that the real one lacks, and can choose the wrong order."], "caution": "The crystal's structure or ground state is in some doubt; see the notes after the results.", "structure": {"cell": {"a": 8.216, "b": 6.704, "c": 8.268, "beta": 109.34}, "sites": [["Li", "2e", 0.0011, 0.25, 0.2535], ["Li", "2e", 0.0418, 0.25, 0.7829], ["Li", "2e", 0.2954, 0.25, 0.0405], ["Li", "2e", 0.4981, 0.25, 0.7459], ["Li", "2e", 0.5333, 0.25, 0.3031], ["Li", "2e", 0.7873, 0.25, 0.5367], ["Li", "4f", 0.1194, 0.5137, 0.6251], ["Li", "4f", 0.1226, 0.0155, 0.1308], ["Li", "4f", 0.3803, 0.0041, 0.863], ["Li", "4f", 0.3815, 0.5088, 0.3713], ["Fe", "2e", 0.2494, 0.25, 0.4997], ["Fe", "2e", 0.7508, 0.25, 0.9991], ["N", "2e", 0.0292, 0.25, 0.5173], ["N", "2e", 0.2642, 0.25, 0.2758], ["N", "2e", 0.5355, 0.25, 0.0014], ["N", "2e", 0.7581, 0.25, 0.7872], ["N", "4f", 0.1472, 0.5258, 0.8963], ["N", "4f", 0.3536, 0.0153, 0.6026]], "relaxed_in": "r²SCAN", "starting_structure": "a guess, made by putting other elements into another crystal's structure, and relaxing or resizing it with learned potentials"}, "values": {"mean_charges_e": {"Li": 0.86, "Fe": 1.34, "N": -1.83}, "charges_of_unlike_sites_e": {"Fe1": 1.31, "Fe2": 1.36, "N1": -1.91, "N2": -1.96, "N3": -1.72, "N4": -1.71, "N5": -1.77, "N6": -1.9}, "mean_basin_volumes_Å3": {"Li": 3.0, "Fe": 9.1, "N": 19.3}}, "ground_state": {"method": "r²SCAN", "program": "our DFT code", "energy_above_hull_meV_per_atom": 0, "magnetic_order": "ferromagnetic"}, "notes_on_the_results": {"notes": ["The remaining notes are on the crystal's structure and ground state.", "The crystal's relaxation began in space group P4_2/nmc with 24 atoms in the primitive cell, and didn't keep that symmetry.", "The ground state's Fermi level lies about 0.4 eV above a gap of about 0.3 eV, with 4 electrons between them for every 48 atoms.", "Without a U, r²SCAN may turn an insulating nitride with moments into a metal: in our tests HSE06 opened a gap of over 0.3 eV in 12 of 40 such metals."]}, "run_times": {"this_property": ["Our DFT code, r²SCAN single point with Bader charges (96 atoms, 128 k-points, spin-polarised): 18 min on 16 vCPUs (Intel Xeon)."]}}